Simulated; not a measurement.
{"material": "Im-3m Mo(110) on Cmcm InPO₄(011)", "family": "metals on semiconductors and insulators", "design": {"substrate": "InPO4", "film": "Mo", "fit": 1}, "method": "One abrupt interface between two stoichiometric slabs in vacuum, at 0 K, with the film strained to the substrate. Indices are on the axes of each space group's standard setting. Each crystal was relaxed beforehand in r²SCAN+rVV10 in VASP. The learned potential PET-MAD ranked its faces and endings, and with D3 chose the arrangement, and but for magnetic metals and some other magnets set the film's thinning and inner displacements and each slab's far face, which DFT holds as they are. r²SCAN+rVV10 in our DFT code (PAW, 480 eV, dipole correction) relaxed up to 6 Å on each side of the interface, and the same atoms of each slab alone, for up to three pairs of endings. The values are those of the pair with the highest work of separation less the cost of its two cuts, which is the potential's less what the bare slabs gain in DFT. Band edges are those of the unstrained bulk crystals in HSE06, plus any spin–orbit shift from r²SCAN in VASP, lined up by the atoms' potentials in each slab's middle, and followed to the interface along any field there.", "check_against_measurements": {"summary": "The barriers were compared with published measurements on 249 pairs, whatever face was measured and with a pair's two barriers related by its measured gap, and were 0.45 eV off for electrons and 0.53 for holes (root mean square), with the largest misses on wide gaps. Their differences between two substrates under one metal beat predicting none, though for electrons only narrowly without the gaps of over 5 eV, but those between two metals on one substrate didn't: they were 0.44 eV off against 0.38, though 70% of those measured at 0.2 eV or more had the right sign. The works were compared with those of 62 pairs, mostly from liquid drops on ceramics or glass and then raised by 28% (the median by which the solid metals' calculated surface energies exceed their liquids' measured surface tensions), and were 0.76 J/m² too high on average, most of all on nitrides, SiC and diamond, and their differences were worse than predicting none (1.04 against 0.54 J/m²). The dipole is unchecked. Where two metals' barriers were calculated to differ by 0.65 eV or more, the measured difference was typically a third of that, so a ranking of metals is the calculation's, and may not hold in real contacts. The 25 electron barriers that were calculated at 0.6 eV or less, with 1.5 eV or more for holes, were 0.5 eV too low on average. About a fifth of the library was added after this comparison: most of its magnets, ordered alloys and semimetals, every crystal of over 24 atoms, and those with Pr, Nd or a noble gas. Eleven electron barriers with those metals, seven of them Cr's, were then 0.77 eV off, or 0.43 without Cr on BN, which was 2.2 eV too low. Three more were stopped unfinished.", "properties": {"electron barrier": {"bar": "missed, with an error in a change of substrate of 0.63 eV, against a bar of 0.40 and 1.31 for predicting no change", "least_change_taken_as_resolved": "0.65 eV"}, "hole barrier": {"bar": "missed, with an error in a change of substrate of 0.80 eV, against a bar of 0.40 and 1.71 for predicting no change", "least_change_taken_as_resolved": "0.8 eV"}}, "failed": {"a barrier's change between two metals on one substrate": "an error of 0.44 eV, against a bar of 0.40 and 0.38 for predicting no change", "work of separation": "an error in a change of 1.04 J/m², against a bar of 0.45 and 0.54 for predicting no change"}}, "warnings": ["Nothing tests how far the two crystals would react in time, or whether this interface could be grown. Other faces, endings or oxygen contents can give very different values."], "caution": "Some of these results are doubtful; see the notes after them.", "substrate": {"formula": "InPO4", "space_group": "Cmcm", "lattice_lengths_A": [5.329, 7.944, 6.783], "face": "(011)", "cells_in_the_ending": 1, "outer_planes_before_relaxing": "O₄, P at 0.6 Å, In₂ at 1.1 Å, P at 1.7 Å", "on_the_relaxed_bare_face": "each element's outermost atom lies at a depth of 0.0 Å for O, 0.7 Å for P and 1.2 Å for In", "hse06_gap_eV": 4.53, "r2scan_rvv10_gap_without_spin_orbit_coupling_eV": 3.34, "spin_orbit_coupling_included": true, "bare_ionisation_energy_eV": 9.28, "bare_electron_affinity_eV": 4.75}, "film": {"formula": "Mo", "space_group": "Im-3m", "lattice_lengths_A": [3.149, 3.149, 3.149], "face": "(110)", "cells_in_the_ending": 1, "outer_planes_before_relaxing": "Mo, Mo at 2.2 Å", "note": "The lattice lengths are the unstrained crystal's, and the bare levels the strained film's.", "bare_work_function_eV": 4.76}, "fit": "8 cells of Mo(110) on 1 of InPO₄(011), with [1-1-1] along [100], in 55.7 Å² and 132 atoms; the film is strained by +4.5% and −5.0% in the plane and +0.8% along its normal", "values": {"electron_barrier_eV": 1.32, "hole_barrier_eV": 3.21, "work_of_separation_J_per_m2": 2.35, "shortest_distance_across_A": 2.09, "interface_dipole_eV": -1.32}, "standard_errors": {}, "definitions": {"electron_barrier_eV": "The substrate's conduction edge less the Fermi level.", "hole_barrier_eV": "The Fermi level less the substrate's valence edge.", "work_of_separation_J_per_m2": "The energy to part the interface into two relaxed slabs, with the film still strained.", "shortest_distance_across_A": "The shortest distance between an atom of the substrate and one of the film.", "interface_dipole_eV": "How far joining raises the film's levels against the substrate's, from where a common vacuum level puts them."}, "search": ["the learned potential PET-MAD, with D3's dispersion, relaxed 32 placings, and has a work of separation of 2.33 J/m² for this one", "InPO₄ ends, before relaxing and in one cell of its face, in O₄, P at 0.6 Å, In₂ at 1.1 Å, P at 1.7 Å"], "other_endings": [], "bonding": "shortest distance across 2.09 Å (Mo–O, the film's atom first); contacts within 1.17 times their covalent radii and 0.7 Å of both atoms' shortest: Mo–O 10.8 per nm² at 2.09–2.26 Å, Mo–In 3.6 per nm² at 2.80–3.19 Å", "structure": {"cell_A": [[5.329, 0.0, 0.0], [0.0, 10.446, 0.0], [0.0, 0.0, 44.8]], "symbols": "O O O O P In In P O O O O O O O O P In In P O O O O O O O O P In In P O O O O O O O O P In In P O O O O O O O O P In In P O O O O O O O O P In In P O O O O O O O O P In In P O O O O Mo Mo Mo Mo Mo Mo Mo Mo Mo Mo Mo Mo Mo Mo Mo Mo Mo Mo Mo Mo Mo Mo Mo Mo Mo Mo Mo Mo Mo Mo Mo Mo Mo Mo Mo Mo Mo Mo Mo Mo Mo Mo Mo Mo Mo Mo Mo Mo", "substrate_atoms": 84, "positions_from_the_learned_potential_A": [[1.26, 1.24, 7.22], [4.07, 1.23, 7.22], [0.01, 9.51, 7.28], [5.33, 4.18, 7.06], [0.0, 0.57, 7.77], [2.67, 2.31, 8.28], [0.0, 7.88, 8.45], [0.0, 4.44, 8.51], [5.33, 0.65, 9.3], [5.32, 5.96, 8.93], [4.04, 3.84, 9.23], [1.3, 3.84, 9.23], [3.93, 8.65, 9.84], [1.4, 8.66, 9.84], [2.66, 6.53, 9.9], [2.66, 1.14, 10.0], [2.67, 7.94, 10.42], [0.0, 9.95, 10.98], [2.67, 4.65, 10.8], [2.66, 1.43, 11.48], [2.66, 8.18, 11.91], [2.66, 2.89, 11.88], [1.4, 0.75, 12.1], [3.93, 0.75, 12.1], [1.28, 5.57, 12.35], [4.05, 5.57, 12.35], [5.33, 3.45, 12.49], [0.0, 8.59, 12.56], [0.0, 4.89, 12.96], [2.66, 6.86, 13.51], [0.0, 1.64, 13.51], [0.0, 8.83, 14.05], [0.0, 5.13, 14.45], [0.0, 10.27, 14.52], [4.06, 8.14, 14.64], [1.27, 8.14, 14.64], [3.94, 2.56, 14.95], [1.39, 2.56, 14.95], [2.66, 0.43, 15.07], [2.66, 5.57, 15.14], [2.66, 1.87, 15.54], [0.0, 3.84, 16.09], [2.66, 9.06, 16.09], [2.66, 5.81, 16.63], [2.66, 2.11, 17.03], [2.66, 7.25, 17.1], [1.39, 5.12, 17.22], [3.94, 5.12, 17.22], [1.27, 9.98, 17.53], [4.06, 9.98, 17.53], [0.0, 7.86, 17.65], [0.0, 2.55, 17.72], [0.0, 9.29, 18.12], [2.66, 0.82, 18.66], [0.0, 6.04, 18.66], [0.0, 2.79, 19.21], [5.32, 9.54, 19.61], [0.0, 4.22, 19.7], [4.06, 2.08, 19.82], [1.26, 2.08, 19.83], [3.92, 6.89, 20.19], [1.39, 6.88, 20.27], [2.66, 4.74, 20.28], [2.65, 9.94, 20.25], [2.67, 6.17, 20.81], [5.21, 8.29, 21.23], [2.66, 2.94, 21.25], [2.5, 10.1, 21.74], [2.81, 6.25, 22.33], [2.68, 1.1, 22.28], [1.21, 9.53, 22.29], [3.71, 9.37, 22.43], [1.29, 3.68, 22.89], [4.08, 3.69, 22.78], [0.02, 1.54, 23.2], [0.28, 6.99, 22.82], [5.33, 3.03, 23.43], [2.76, 4.99, 24.03], [3.9, 0.26, 24.15], [0.46, 7.38, 24.24], [5.19, 3.36, 24.95], [4.87, 8.53, 24.68], [0.07, 6.06, 25.03], [1.89, 7.66, 24.8], [0.56, 7.47, 37.74], [1.56, 6.16, 35.58], [0.55, 7.47, 33.34], [1.56, 6.16, 31.09], [0.56, 7.48, 28.82], [1.65, 6.07, 26.57], [1.22, 10.08, 37.74], [2.22, 8.78, 35.58], [1.22, 10.08, 33.34], [2.22, 8.75, 31.11], [1.22, 10.08, 28.88], [2.29, 8.77, 26.66], [1.89, 2.25, 37.74], [2.89, 0.94, 35.58], [1.89, 2.25, 33.34], [2.9, 0.94, 31.11], [1.9, 2.28, 28.88], [2.9, 0.86, 26.67], [2.55, 4.86, 37.74], [3.56, 3.55, 35.58], [2.55, 4.86, 33.34], [3.57, 3.56, 31.1], [2.56, 4.85, 28.87], [3.6, 3.44, 26.56], [3.22, 7.47, 37.74], [4.22, 6.16, 35.58], [3.22, 7.47, 33.34], [4.23, 6.16, 31.1], [3.22, 7.47, 28.85], [4.22, 6.07, 26.77], [3.89, 10.08, 37.74], [4.89, 8.78, 35.58], [3.88, 10.08, 33.34], [4.89, 8.76, 31.11], [3.86, 10.11, 28.93], [4.82, 8.86, 26.73], [4.55, 2.25, 37.74], [0.22, 0.94, 35.58], [4.55, 2.25, 33.34], [0.23, 0.94, 31.11], [4.56, 2.25, 28.84], [0.27, 0.84, 26.75], [5.22, 4.86, 37.74], [0.89, 3.55, 35.58], [5.22, 4.86, 33.34], [0.9, 3.55, 31.1], [5.23, 4.85, 28.82], [1.05, 3.49, 26.69]], "relaxed_positions_A": [[1.26, 1.24, 7.22], [4.07, 1.23, 7.22], [0.01, 9.51, 7.28], [5.33, 4.18, 7.06], [0.0, 0.57, 7.77], [2.67, 2.31, 8.28], [0.0, 7.88, 8.45], [0.0, 4.44, 8.51], [5.33, 0.65, 9.3], [5.32, 5.96, 8.93], [4.04, 3.84, 9.23], [1.3, 3.84, 9.23], [3.93, 8.65, 9.84], [1.4, 8.66, 9.84], [2.66, 6.53, 9.9], [2.66, 1.14, 10.0], [2.67, 7.94, 10.42], [0.0, 9.95, 10.98], [2.67, 4.65, 10.8], [2.66, 1.43, 11.48], [2.66, 8.18, 11.91], [2.66, 2.89, 11.88], [1.4, 0.75, 12.1], [3.93, 0.75, 12.1], [1.28, 5.57, 12.35], [4.05, 5.57, 12.35], [5.33, 3.45, 12.49], [0.0, 8.59, 12.56], [0.0, 4.89, 12.96], [2.66, 6.86, 13.51], [0.0, 1.64, 13.51], [0.0, 8.83, 14.05], [0.0, 5.13, 14.45], [0.0, 10.27, 14.52], [4.06, 8.14, 14.64], [1.27, 8.14, 14.64], [3.94, 2.56, 14.95], [1.39, 2.56, 14.95], [2.66, 0.43, 15.07], [2.66, 5.57, 15.14], [2.66, 1.87, 15.54], [0.0, 3.84, 16.09], [2.66, 9.06, 16.09], [2.66, 5.81, 16.63], [2.66, 2.11, 17.03], [2.66, 7.25, 17.1], [1.39, 5.12, 17.22], [3.94, 5.12, 17.22], [1.27, 9.98, 17.53], [4.06, 9.98, 17.53], [0.0, 7.86, 17.65], [0.0, 2.55, 17.72], [0.0, 9.29, 18.12], [2.66, 0.82, 18.66], [0.0, 6.04, 18.66], [0.0, 2.79, 19.21], [5.32, 9.53, 19.61], [-0.01, 4.23, 19.68], [4.06, 2.08, 19.81], [1.27, 2.09, 19.82], [3.9, 6.89, 20.14], [1.37, 6.87, 20.21], [2.65, 4.73, 20.26], [2.64, 9.94, 20.23], [2.65, 6.16, 20.77], [5.2, 8.27, 21.23], [2.68, 2.95, 21.29], [2.5, 10.1, 21.73], [2.75, 6.29, 22.28], [2.69, 1.09, 22.26], [1.2, 9.52, 22.26], [3.71, 9.36, 22.4], [1.37, 3.69, 22.91], [4.14, 3.73, 22.79], [0.04, 1.55, 23.09], [0.18, 6.96, 22.82], [5.39, 3.02, 23.41], [2.88, 5.09, 24.03], [4.02, 0.23, 24.13], [0.47, 7.38, 24.23], [5.27, 3.28, 24.95], [4.76, 8.38, 24.76], [0.32, 6.03, 25.05], [1.87, 7.91, 24.59], [0.71, 7.2, 37.8], [1.71, 5.89, 35.64], [0.71, 7.2, 33.41], [1.72, 5.89, 31.14], [0.71, 7.2, 28.89], [1.8, 5.8, 26.69], [1.38, 9.81, 37.8], [2.38, 8.5, 35.64], [1.38, 9.81, 33.41], [2.37, 8.49, 31.16], [1.37, 9.82, 28.94], [2.3, 8.53, 26.54], [2.04, 1.97, 37.8], [3.04, 0.67, 35.64], [2.04, 1.98, 33.41], [3.04, 0.67, 31.16], [2.07, 1.99, 28.93], [3.03, 0.59, 26.73], [2.71, 4.59, 37.8], [3.71, 3.28, 35.64], [2.71, 4.59, 33.41], [3.72, 3.28, 31.16], [2.72, 4.57, 28.93], [3.76, 3.19, 26.62], [3.37, 7.2, 37.8], [4.38, 5.89, 35.64], [3.37, 7.2, 33.41], [4.39, 5.89, 31.14], [3.36, 7.19, 28.87], [4.35, 5.81, 26.73], [4.04, 9.81, 37.8], [5.04, 8.5, 35.64], [4.04, 9.81, 33.41], [5.03, 8.49, 31.15], [4.0, 9.81, 28.94], [4.99, 8.61, 26.82], [4.71, 1.97, 37.8], [0.38, 0.67, 35.64], [4.71, 1.98, 33.41], [0.38, 0.66, 31.16], [4.72, 1.99, 28.9], [0.41, 0.64, 26.79], [5.37, 4.59, 37.8], [1.05, 3.28, 35.64], [5.37, 4.59, 33.41], [1.05, 3.27, 31.16], [5.39, 4.57, 28.89], [1.19, 3.22, 26.69]], "largest_force_eV_per_A": 0.175}, "notes_on_the_results": {"known_limit": "Against measurements of liquid metals on crystals with a gap, this method's works of separation did worse than predicting no change. They are those of ideal, clean faces, and can be many times the measured ones, above all on diamond, SiC and nitrides. ", "warnings": ["The joined cell has rearranged, moving an atom of O in InPO₄ by 1.7 Å, and another search could end elsewhere."]}, "run_times": ["structure search with the learned potential PET-MAD and D3 (132 atoms): 501 s on 16 vCPUs (AMD EPYC).", "r²SCAN+rVV10 potentials and edges of a bulk crystal in our DFT code (12 atoms): 8 s on 16 vCPUs (AMD EPYC).", "HSE06 band edges of a bulk crystal in our DFT code (12 atoms): 18 s on 16 vCPUs (AMD EPYC).", "r²SCAN+rVV10 relaxation of a slab in our DFT code, 3 runs (48 to 132 atoms): 62 to 1,475 s each on 16 vCPUs (Intel Xeon).", "r²SCAN+rVV10 single point of a slab in our DFT code, 3 runs (48 to 132 atoms): 72 to 272 s each on 16 vCPUs (AMD EPYC, Intel Xeon)."]}